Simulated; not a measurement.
{"property": "energy of slip along a plane", "host": "Zr", "host_structure": "hcp", "slip": "slip by 1/3[-1 -1 2 3] on (1 1 -2 2)", "series": ["The slip by 1/3[-1 -1 2 3] on (1 1 -2 2) in hcp crystals", "Slip in hcp Zr"], "definition": "It's the generalised stacking-fault energy: the excess over the perfect crystal, for each unit of area, as the crystal above a plane slips on that below. Its highest value is the unstable fault energy, and isn't a dislocation's Peierls barrier. On the straight path the atoms and the cell relax only along the normal. On the free path they also relax sideways, at right angles to the vector. No atom relaxes along the vector, and the plane keeps its smallest cell, so a lower route may exist.", "method": "r²SCAN, with plane waves and PAW, in a leaning periodic cell of 32 atoms with no vacuum, and one slip plane in its 22 Å. The learned potential PET-MAD mapped 187 shifts, up to 2.1 Å to either side of the straight path. Its lowest route gave the free path's starts. The plane waves faded out smoothly about a cutoff of 300 eV, with Gaussian smearing of 0.2 eV, and energies are taken to zero width. It was relaxed on 6×6×1 k-points, and its energy is on 10×9×2. The DFT code's search for lower electronic states ran on each final structure, on the coarser mesh, and included magnetic ones. PBEsol, RPBE and LDA repeated the highest points as single points on r²SCAN's structures, at 300, 300 and 300 eV. The structures were scaled by 0.986 for PBEsol, 1.007 for RPBE and 0.976 for LDA, which brings the pure host to that functional's own volume. There is no spin–orbit coupling, and no vibration or temperature. Neighbours are listed out to 3.89 Å, or to 1.22 times the nearest one's distance if that is more.", "known_errors": "The energy of slip hasn't been checked against measurements. Cells half as long again moved six curves' tops by 0.3% on average. A search on a wider grid, with about four times the points, found no lower unbroken path for any of 20 curves drawn at random.", "geometry_r2SCAN": {"vector_in_the_printed_cells_ang": [0.0, 6.091, 0.0], "its_length_ang": 6.091, "gap_between_the_atomic_planes_ang": 1.373}, "straight_path": {"highest_energy_mJ_per_m2": {"r2SCAN": 1043, "PBEsol": 1020, "RPBE": 960, "LDA": 1009}, "agreement": "The methods agree on the sign. They span 83, or 8% of their mean size.", "its_share_of_the_vector": 0.69, "steepest_slope_r2SCAN_GPa": 9.12, "curve_r2SCAN": {"share_of_the_vector": [0.062, 0.125, 0.188, 0.25, 0.312, 0.375, 0.438, 0.5, 0.562, 0.625, 0.688, 0.75, 0.812, 0.875, 0.938], "energy_mJ_per_m2": [156, 481, 650, 631, 527, 437, 433, 549, 780, 985, 1043, 945, 719, 421, 135], "restoring_stress_GPa": [7.46, 7.21, 1.77, -1.87, -2.86, -1.41, 1.12, 4.58, 6.66, 3.85, -0.48, -4.38, -7.26, -8.29, -6.42], "expansion_along_the_normal_ang": [0.04, 0.15, 0.26, 0.31, 0.32, 0.27, 0.2, 0.16, 0.17, 0.23, 0.25, 0.22, 0.13, 0.06, 0.01], "shortest_distance_across_the_plane_ang": ["Zr–Zr 3.08", "Zr–Zr 3.07", "Zr–Zr 3.09", "Zr–Zr 3.09", "Zr–Zr 3.09", "Zr–Zr 3.01", "Zr–Zr 2.84", "Zr–Zr 2.74", "Zr–Zr 2.73", "Zr–Zr 2.77", "Zr–Zr 2.79", "Zr–Zr 2.80", "Zr–Zr 2.81", "Zr–Zr 2.86", "Zr–Zr 2.98"]}, "at_the_highest_point_r2SCAN": {"on_the_coarser_mesh_mJ_per_m2": 1053, "nearest_inequivalent_atoms": [{"element": "Zr", "height_ang": -4.87, "neighbours_ang": "1 Zr at 3.128, 4 Zr at 3.187, 2 Zr at 3.218, 1 Zr at 3.232, 2 Zr at 3.276, 2 Zr at 3.289"}, {"element": "Zr", "height_ang": -3.64, "neighbours_ang": "1 Zr at 3.070, 2 Zr at 3.130, 1 Zr at 3.153, 4 Zr at 3.187, 1 Zr at 3.212, 1 Zr at 3.267, 2 Zr at 3.324"}, {"element": "Zr", "height_ang": -2.09, "neighbours_ang": "1 Zr at 3.064, 2 Zr at 3.125, 2 Zr at 3.186, 1 Zr at 3.219, 1 Zr at 3.267, 1 Zr at 3.276, 1 Zr at 3.302, 2 Zr at 3.324"}, {"element": "Zr", "height_ang": -1.03, "neighbours_ang": "1 Zr at 2.792, 1 Zr at 3.064, 1 Zr at 3.070, 2 Zr at 3.125, 1 Zr at 3.131, 2 Zr at 3.186, 1 Zr at 3.302"}], "cell_ang": [[5.62, 0.0, 0.0], [0.0, 6.091, 0.0], [0.0, 2.543, 22.221]], "atoms_ang": ["Zr 0.937 0.227 1.010", "Zr 1.873 3.272 1.010", "Zr 3.747 5.454 2.347", "Zr 4.683 2.408 2.347", "Zr 0.937 4.589 3.766", "Zr 1.873 1.544 3.766", "Zr 3.747 3.725 5.073", "Zr 4.683 0.680 5.073", "Zr 0.937 2.861 6.548", "Zr 1.873 5.907 6.548", "Zr 3.747 1.997 7.780", "Zr 4.683 5.043 7.780", "Zr 0.937 1.133 9.331", "Zr 1.873 4.178 9.331", "Zr 3.747 6.360 10.390", "Zr 4.683 3.314 10.390", "Zr 0.937 3.592 12.443", "Zr 1.873 6.638 12.443", "Zr 3.747 2.728 13.502", "Zr 4.683 5.774 13.502", "Zr 0.937 1.864 15.053", "Zr 1.873 4.909 15.053", "Zr 3.747 7.091 16.285", "Zr 4.683 4.045 16.285", "Zr 0.937 6.227 17.760", "Zr 1.873 3.181 17.760", "Zr 3.747 5.362 19.067", "Zr 4.683 2.317 19.067", "Zr 0.937 4.498 20.486", "Zr 1.873 7.544 20.486", "Zr 3.747 3.634 21.824", "Zr 4.683 6.680 21.824"]}}, "free_path": {"highest_energy_mJ_per_m2": {"r2SCAN": 764, "PBEsol": 739, "RPBE": 705, "LDA": 722}, "agreement": "The methods agree on the sign. They span 59, or 8% of their mean size.", "its_share_of_the_vector": 0.69, "curve_r2SCAN": {"share_of_the_vector": [0.062, 0.125, 0.188, 0.25, 0.312, 0.375, 0.438, 0.5, 0.562, 0.625, 0.688, 0.75, 0.812, 0.875, 0.938], "energy_mJ_per_m2": [135, 467, 643, 616, 494, 375, 337, 393, 547, 702, 764, 692, 510, 290, 94.9], "restoring_stress_GPa": [6.83, 8.09, 1.62, -2.19, -3.53, -2.28, 0.02, 2.81, 4.85, 3.27, -0.03, -3.62, -5.78, -5.89, -4.3], "expansion_along_the_normal_ang": [0.02, 0.12, 0.27, 0.32, 0.32, 0.28, 0.21, 0.17, 0.21, 0.27, 0.28, 0.25, 0.18, 0.1, 0.03], "move_to_the_side_ang": [0.0, 0.0, 0.0, 0.0, 0.0, 0.0, 0.01, 0.01, 0.01, 0.0, 0.0, 0.0, 0.0, 0.0, 0.0], "shortest_distance_across_the_plane_ang": ["Zr–Zr 3.07", "Zr–Zr 3.03", "Zr–Zr 3.10", "Zr–Zr 3.09", "Zr–Zr 3.08", "Zr–Zr 3.09", "Zr–Zr 3.00", "Zr–Zr 2.94", "Zr–Zr 2.94", "Zr–Zr 2.96", "Zr–Zr 2.97", "Zr–Zr 2.99", "Zr–Zr 3.01", "Zr–Zr 3.04", "Zr–Zr 3.08"]}, "at_the_highest_point_r2SCAN": {"on_the_coarser_mesh_mJ_per_m2": 785, "nearest_inequivalent_atoms": [{"element": "Zr", "height_ang": -3.6, "neighbours_ang": "1 Zr at 3.052, 1 Zr at 3.162, 2 Zr at 3.170, 1 Zr at 3.179, 1 Zr at 3.195, 2 Zr at 3.220, 1 Zr at 3.234, 1 Zr at 3.240, 1 Zr at 3.281, 1 Zr at 3.315"}, {"element": "Zr", "height_ang": -2.15, "neighbours_ang": "1 Zr at 3.061, 2 Zr at 3.146, 1 Zr at 3.172, 1 Zr at 3.214, 1 Zr at 3.240, 1 Zr at 3.259, 1 Zr at 3.279, 2 Zr at 3.300, 1 Zr at 3.315"}, {"element": "Zr", "height_ang": -2.15, "neighbours_ang": "1 Zr at 3.063, 2 Zr at 3.146, 1 Zr at 3.173, 1 Zr at 3.213, 1 Zr at 3.239, 1 Zr at 3.259, 1 Zr at 3.281, 2 Zr at 3.299, 1 Zr at 3.317"}, {"element": "Zr", "height_ang": -0.94, "neighbours_ang": "1 Zr at 2.974, 1 Zr at 3.052, 1 Zr at 3.061, 2 Zr at 3.090, 1 Zr at 3.179, 1 Zr at 3.214, 2 Zr at 3.300, 1 Zr at 3.833"}, {"element": "Zr", "height_ang": 4.91, "neighbours_ang": "3 Zr at 3.171, 2 Zr at 3.194, 2 Zr at 3.220, 1 Zr at 3.233, 1 Zr at 3.254, 2 Zr at 3.260, 1 Zr at 3.275"}], "cell_ang": [[5.62, 0.0, 0.0], [0.0, 6.091, 0.0], [0.001, 2.543, 22.25]], "atoms_ang": ["Zr 0.940 0.227 0.990", "Zr 1.873 3.272 0.990", "Zr 3.750 5.454 2.351", "Zr 4.683 2.408 2.351", "Zr 0.947 4.589 3.742", "Zr 1.866 1.544 3.742", "Zr 3.765 3.725 5.087", "Zr 4.668 0.680 5.088", "Zr 0.967 2.861 6.507", "Zr 1.846 5.907 6.507", "Zr 3.777 1.997 7.821", "Zr 4.656 5.043 7.821", "Zr 1.010 1.133 9.269", "Zr 1.800 4.178 9.270", "Zr 3.956 6.360 10.483", "Zr 4.476 3.314 10.484", "Zr 1.147 3.592 12.361", "Zr 1.666 6.638 12.360", "Zr 3.822 2.728 13.575", "Zr 4.611 5.774 13.574", "Zr 0.967 1.864 15.023", "Zr 1.846 4.909 15.023", "Zr 3.777 7.091 16.337", "Zr 4.657 4.045 16.337", "Zr 0.955 6.227 17.757", "Zr 1.859 3.181 17.756", "Zr 3.757 5.362 19.102", "Zr 4.677 2.317 19.102", "Zr 0.941 4.498 20.493", "Zr 1.874 7.544 20.493", "Zr 3.750 3.634 21.853", "Zr 4.684 6.680 21.853"]}}, "perfect_crystal_r2SCAN": {"space_group": "P6_3/mmc (194)", "unstrained_cell_to_which_the_indices_refer": {"a_ang": 3.245, "b_ang": 3.245, "c_ang": 5.155, "alpha": 90.0, "beta": 90.0, "gamma": 120.0}, "bulk_modulus_at_fixed_shape_and_sites_GPa": 95, "atoms": [{"element": "Zr", "neighbours_ang": "6 Zr at 3.186, 6 Zr at 3.245"}]}, "run_times": ["r²SCAN relaxation of the perfect crystal, in the DFT code (2 atoms): 15 s on 8 vCPUs (AMD EPYC).", "a search of paths of slip on the learned potential PET-MAD (18 atoms): 45 s on 16 vCPUs (AMD EPYC).", "r²SCAN single points of the perfect crystal, in the DFT code (32 atoms): 282 s on 8 vCPUs (Intel Xeon).", "r²SCAN relaxations and single points along a slip, in the DFT code, 30 runs (32 atoms): 127 to 1,749 s each on 16 vCPUs (AMD EPYC, Intel Xeon, Intel Xeon 6975P-C, Intel Xeon Platinum 8488C).", "PBEsol search for the perfect crystal's volume, in the DFT code (2 atoms): 27 s on 8 vCPUs (Intel Xeon).", "PBEsol single points on r²SCAN's structures, in the DFT code (32 atoms): 388 s on 16 vCPUs (AMD EPYC).", "RPBE search for the perfect crystal's volume, in the DFT code (2 atoms): 25 s on 8 vCPUs (Intel Xeon).", "RPBE single points on r²SCAN's structures, in the DFT code (32 atoms): 413 s on 16 vCPUs (AMD EPYC).", "LDA search for the perfect crystal's volume, in the DFT code (2 atoms): 25 s on 8 vCPUs (Intel Xeon).", "LDA single points on r²SCAN's structures, in the DFT code (32 atoms): 227 s on 16 vCPUs (Intel Xeon 6975P-C)."]}